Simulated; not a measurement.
{"formula": "Sb3TeAt7", "space_group": "P3m1", "property": "orbital make-up of the electronic states", "method": {"name": "r²SCAN+rVV10, with Löwdin's projections of the states", "program": "our DFT code", "known_error": "In our tests on 61 crystals, our DFT code and VASP agreed within 0.05 eV on a centre and 1 point on a share nine times in ten, but another choice of orbitals often changes a share by 10 to 60% of itself, and typically moves a centre by 0.1 eV, or by 0.3 for an early metal's d and 0.7 for a metal's p."}, "notes": ["Our DFT code projects the states on free atoms' orbitals, made orthogonal by Löwdin's method, and our own script averages over energy, so counts and shares are approximate.", "A shell's centre is the mean energy of the middle 80% of its filled states, over all its element's atoms, and its marks are the means around their 10% and 90% points. Its count includes its share of the bonds, so a formally empty shell has one too.", "Energies are from the valence-band top, and states are counted down to −17 eV. A shell may have gaps between its marks, so its centre is a mean and needn't be a level. Weight in a distant band can pull a mark far out, and the centre too.", "The shares of the highest filled and the lowest empty state are means over any states that are degenerate with them. Those within 0.3 eV can differ, since a flatter band nearby can outweigh that state.", "The rest of the states lies in shells that aren't named, such as most elements' outer s, or in no orbital, as between the atoms.", "These states are calculated without spin–orbit coupling, which would split At 6p, Sb 5p and Te 5p, and could mix or swap the make-up of the band edges.", "The remaining notes are on the crystal's structure and ground state.", "Nearly all the compounds of At from which the hull is built are copies of like elements' compounds, so a missing competing phase is likelier than usual.", "Spin–orbit coupling, left out unless a result names it, is strong in At. In our r²SCAN tests it raised four astatides' formation energies by 0.2 eV per At atom, lowered KAtF₄'s by as much, and narrowed the astatides' gaps by up to 0.9 eV.", "The ground state's two gaps alone don't show whether spin–orbit coupling has inverted the bands.", "Without spin–orbit coupling, a narrow gap in r²SCAN+rVV10 of a compound of Sb, Te, Hg or Tl can be too wide as well as too narrow.", "With spin–orbit coupling a gap in r²SCAN+rVV10 is usually too narrow, unless the bands are inverted, so it needn't be nearer the real one than the gap without."], "values": {"filled_shells": {"Sb 5s": {"electrons_per_atom": 2.0, "centre_eV": -8.41, "lower_mark_eV": -10.9, "upper_mark_eV": -1.4}, "Sb 5p": {"electrons_per_atom": 2.6, "centre_eV": null, "lower_mark_eV": null, "upper_mark_eV": -2.0}, "Te 5s": {"electrons_per_atom": 1.9, "centre_eV": -10.67, "lower_mark_eV": -11.5, "upper_mark_eV": -6.8}, "Te 5p": {"electrons_per_atom": 4.2, "centre_eV": -2.11, "lower_mark_eV": -5.3, "upper_mark_eV": -0.4}, "At 6p": {"electrons_per_atom": 5.1, "centre_eV": -1.83, "lower_mark_eV": -3.9, "upper_mark_eV": -0.5}}, "shares_within_0.3_eV_of_the_valence_band_top_percent": {"At 6p": 67, "Te 5p": 17, "Sb 5s": 13, "Sb 5p": 2, "the rest": 1}, "shares_within_0.3_eV_of_the_conduction_band_bottom_percent": {"Sb 5p": 61, "At 6p": 27, "Te 5s": 2, "Te 5p": 1, "the rest": 9}, "shares_of_the_highest_filled_state_percent": {"At 6p": 67, "Te 5p": 17, "Sb 5s": 13, "Sb 5p": 1, "the rest": 1}, "shares_of_the_lowest_empty_state_percent": {"Sb 5p": 65, "At 6p": 23, "Te 5s": 2, "the rest": 10}}, "structure": {"cell": {"a": 8.693, "c": 7.004}, "sites": [["Sb", "3d", 0.1609, 0.8391, 0], ["Te", "1a", 0, 0, 0.244], ["At", "1b", "1/3", "2/3", 0.7152], ["At", "3d", 0.505, 0.495, 0.2546], ["At", "3d", 0.8313, 0.1687, 0.7295]], "relaxed_in": "r²SCAN+rVV10", "starting_structure": "a guess, made by putting other elements into another crystal's structure, with its cell estimated from like compounds, by learned potentials and a fit to DFT's volumes"}, "ground_state": {"method": "r²SCAN+rVV10", "program": "our DFT code", "energy_above_hull_meV_per_atom": 5, "magnetic_order": "none"}, "notes_on_the_results": {"notes": ["Part of Sb 5p lies far down, among the s bands, which pull its lower mark down to −8.3 eV, and can pull its centre too, which comes out at −3.46 eV, so neither is given as a value."]}, "run_times": {"this_property": ["Our DFT code, r²SCAN+rVV10 single point with density of states (11 atoms, 4×4×4 k-mesh, 8×8×8 k-mesh for the density of states): 94 s on 16 vCPUs (Intel Xeon)."]}}